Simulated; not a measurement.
{"series": "Metals in amorphous SrTiO₃", "what_changes": "the metal", "about": "These values are gathered from the members' own records, and the series may have further members that aren't given here. A pair of members is compared in the methods that have both. The methods disagree on it if two put it in opposite orders, each by more than any stated margin, and it's otherwise too close to tell if one is within that margin. Signs are counted likewise. A percentage is null where the mean size is within the margin. Agreement between methods doesn't show that they're right.", "quantities": [{"quantity": "the energy of solution from its own crystal, at the stablest charge with the Fermi level at mid-gap, in eV", "methods_and_checks": ["Plane-wave PAW DFT, at Γ, as means over one to four periodic amorphous cells. The cells were quenched by a learned potential, or built by bond switching with an assumed chemistry and annealed by one, and then relaxed by DFT. r²SCAN found the structures. The other methods are single points at its lowest sites and its one or two highest tops, and may themselves prefer others. DD-PBE0 is PBE0 with 1/ε∞ of exact exchange. The guest is one added atom, and a charge is the whole cell's. No energy of solution was checked against a measurement. Mid-gap is at another absolute energy in each film. A missed site leaves an energy too high, most often for a metal that reacts with the film."], "members": [{"member": "Li", "r²SCAN": -2.54, "PBEsol": -2.4}, {"member": "Be", "r²SCAN": -3.6, "PBEsol": -3.28}, {"member": "Na", "note": "Its charge is +1. r²SCAN's cells give -1.99 and -1.81.", "r²SCAN": -1.9, "PBEsol": -1.6}, {"member": "Mg", "note": "Its charge is +2. r²SCAN's cells give -3.30 and -3.46.", "r²SCAN": -3.38, "PBEsol": -3.07}, {"member": "Al", "r²SCAN": -4.26, "PBEsol": -3.84}, {"member": "K", "r²SCAN": -1.8}, {"member": "Ca", "r²SCAN": -4.08, "PBEsol": -3.8}, {"member": "Sc", "r²SCAN": -6.18, "PBEsol": -5.52}, {"member": "Ti", "PBEsol": -4.79}, {"member": "V"}, {"member": "Cr", "note": "Its charge is +3. r²SCAN's cells give -3.08 and -1.78.", "r²SCAN": -2.43, "PBEsol": -1.33}, {"member": "Mn", "r²SCAN": -1.65, "PBEsol": -0.67}, {"member": "Fe", "note": "Its charge is +2. r²SCAN's cells give -0.61 and -0.23.", "r²SCAN": -0.42, "PBEsol": 0.55}, {"member": "Co", "note": "Its charge is +2. r²SCAN's cells give -0.17 and -0.03.", "r²SCAN": -0.1, "PBEsol": 0.91}, {"member": "Ni", "note": "Its charge is +2 in r²SCAN and r²SCAN+rVV10; +1 in PBEsol. r²SCAN's cells give 0.24 and -0.02.", "r²SCAN": 0.11, "PBEsol": 0.83}, {"member": "Cu", "note": "Its charge is +1. r²SCAN's cells give 0.16 and 0.61.", "r²SCAN": 0.39, "PBEsol": 0.42}, {"member": "Zn", "note": "Its charge is +2. r²SCAN's cells give -1.07 and -0.78.", "r²SCAN": -0.92, "PBEsol": -0.7}, {"member": "Ga", "PBEsol": -1.28}, {"member": "Ge", "note": "Its charge is +2. r²SCAN's cells give -0.45 and -0.27."}, {"member": "Rb", "note": "Its charge is +1. r²SCAN's cells give -1.83 and -1.08.", "r²SCAN": -1.46}, {"member": "Sr", "note": "Its charge is +2. r²SCAN's cells give -4.35 and -3.59.", "r²SCAN": -3.97, "PBEsol": -3.69}, {"member": "Y", "note": "Its charge is +3. r²SCAN's cells give -6.28 and -5.72.", "r²SCAN": -6.0, "PBEsol": -5.47}, {"member": "Zr", "note": "Its charge is +4. r²SCAN's cells give -6.79 and -6.63.", "r²SCAN": -6.71, "PBEsol": -6.0}, {"member": "Nb", "r²SCAN": -5.07, "PBEsol": -4.41}, {"member": "Mo", "note": "Some have doubts on their site or state.", "r²SCAN": -0.91}, {"member": "Ru", "note": "Some have doubts on their site or state.", "PBEsol": 2.08}, {"member": "Rh", "note": "Its charge is +1. r²SCAN's cells give 1.30 and 1.31.", "r²SCAN": 1.31, "PBEsol": 1.39}, {"member": "Pd", "r²SCAN": 1.21, "PBEsol": 1.38}, {"member": "Ag", "note": "Its charge is +1. r²SCAN's cells give 0.78 and 1.13.", "r²SCAN": 0.96, "PBEsol": 1.22}, {"member": "Cd", "note": "Its charge is +2. r²SCAN's cells give -0.54 and 0.23. Some have doubts on their site or state.", "PBEsol": 0.23}, {"member": "In", "note": "Its charge is +3. r²SCAN's cells give -1.30 and 0.17.", "PBEsol": -0.09}, {"member": "Sn", "note": "Some have doubts on their site or state."}, {"member": "Sb", "note": "Its charge is +3. r²SCAN's cells give -0.11 and 0.58.", "r²SCAN": 0.23, "PBEsol": 0.29}, {"member": "Cs", "r²SCAN": -1.1, "PBEsol": -1.14}, {"member": "Ba", "note": "Its charge is +2. r²SCAN's cells give -4.39 and -3.60.", "r²SCAN": -3.99, "PBEsol": -3.76}, {"member": "La", "note": "Its charge is +3. r²SCAN's cells give -6.03 and -5.21.", "r²SCAN": -5.62, "PBEsol": -5.09}, {"member": "Hf", "note": "Its charge is +4. r²SCAN's cells give -6.47 and -6.76.", "r²SCAN": -6.61, "PBEsol": -6.17}, {"member": "Ta", "note": "Its charge is +5. r²SCAN's cells give -5.65 and -5.80.", "r²SCAN": -5.72, "PBEsol": -4.99}, {"member": "W", "note": "Its charge is +6. r²SCAN's cells give -2.30 and -3.15.", "r²SCAN": -2.73, "PBEsol": -2.24}, {"member": "Re", "note": "Some have doubts on their site or state.", "PBEsol": 1.34}, {"member": "Os", "note": "Some have doubts on their site or state.", "r²SCAN": 2.22, "PBEsol": 2.64}, {"member": "Ir", "note": "Some have doubts on their site or state.", "r²SCAN": 2.13, "PBEsol": 2.18}, {"member": "Pt", "note": "Its charge is +2. r²SCAN's cells give 0.95 and 1.78.", "r²SCAN": 1.37, "PBEsol": 1.52}, {"member": "Au", "r²SCAN": 1.43, "PBEsol": 1.37}, {"member": "Tl", "note": "Its charge is +1. r²SCAN's cells give -0.07 and 0.49.", "r²SCAN": 0.21, "PBEsol": 0.3}, {"member": "Pb", "note": "Its charge is +2. r²SCAN's cells give -0.87 and 0.08.", "r²SCAN": -0.4, "PBEsol": -0.16}, {"member": "Bi", "note": "Its charge is +3. r²SCAN's cells give -0.25 and 0.99.", "r²SCAN": 0.37, "PBEsol": 0.39}]}, {"quantity": "the energy of solution from the free atom, at the stablest charge with the Fermi level at mid-gap, in eV", "methods_and_checks": ["Plane-wave PAW DFT, at Γ, as means over one to four periodic amorphous cells. The cells were quenched by a learned potential, or built by bond switching with an assumed chemistry and annealed by one, and then relaxed by DFT. r²SCAN found the structures. The other methods are single points at its lowest sites and its one or two highest tops, and may themselves prefer others. DD-PBE0 is PBE0 with 1/ε∞ of exact exchange. The guest is one added atom, and a charge is the whole cell's. No energy of solution was checked against a measurement. Mid-gap is at another absolute energy in each film. A missed site leaves an energy too high, most often for a metal that reacts with the film."]}]}